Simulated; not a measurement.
{"material": "amorphous Si₇₄La₁₆Ta₁₀ oxynitride with 35% N", "family": "silicate, aluminate and oxynitride glasses", "design": {"Al": 0, "Mg": 0, "Sr": 0, "La": 16, "Y": 0, "Sc": 0, "Ta": 10, "Ti": 0, "nitrogen": 35}, "nominal_atomic_percent": {"Si": 27.65, "La": 5.98, "Ta": 3.74, "O": 40.72, "N": 21.92}, "method": "One small cell of this glass, which a learned potential quenched from the melt. r²SCAN in the DFT code relaxed the atoms without spin, in a cell whose volume the potential had set, and HSE06 was run on the result. A gap lies between a cell's highest filled and lowest empty levels at Γ, so tail and defect states count. The formation energy is from the elements' crystals and O₂ and N₂ molecules, with no correction. The quench is many orders of magnitude faster than any real melt's, and the glass has no hydrogen or pores, so a deposited film may be denser or lighter. This composition may crystallise, unmix or lose nitrogen when it is really melted.", "check_against_measurements": "None of these values has been checked against measurements.", "atoms_in_the_cell": {"La": 5, "N": 18, "O": 34, "Si": 23, "Ta": 3}, "shows_crystalline_order": false, "formation_energy_ev_per_atom": -2.284, "r2scan_gap_ev": 3.547, "hse06_gap_ev": 4.685, "relaxation": {"converged": true, "steps": 13, "energy_change_ev": -0.331, "largest_force_left_ev_per_angstrom": 0.043}, "structure_from_the_learned_potential": {"cubic_cell_side_angstrom": 10.444, "positions_angstrom": {"La": [[1.662, 4.988, 7.087], [6.323, 6.741, 8.091], [6.585, 2.298, 1.711], [7.902, 6.324, 1.679], [6.363, 0.584, 8.722]], "N": [[0.189, 2.961, 6.891], [2.766, 5.344, 0.433], [2.852, 9.012, 7.666], [3.547, 3.562, 6.347], [5.128, 8.533, 9.351], [8.787, 8.613, 6.139], [9.87, 7.746, 0.673], [2.494, 9.832, 3.2], [6.335, 7.113, 3.386], [1.955, 7.441, 2.378], [1.762, 5.687, 4.555], [10.185, 2.161, 1.453], [0.129, 5.127, 2.086], [10.134, 3.71, 4.057], [1.21, 10.145, 0.98], [5.633, 5.571, 5.814], [5.466, 6.418, 0.64], [0.341, 1.675, 9.546]], "O": [[4.165, 1.071, 7.673], [7.559, 9.186, 8.283], [9.022, 10.389, 0.34], [5.0, 1.527, 0.014], [1.672, 0.876, 7.209], [5.198, 9.711, 3.518], [9.858, 9.448, 2.707], [9.526, 0.436, 7.593], [10.069, 8.424, 8.548], [2.081, 8.054, 10.438], [8.205, 3.955, 2.0], [3.959, 5.601, 2.861], [0.123, 1.163, 4.72], [5.871, 2.832, 5.006], [6.617, 8.803, 1.365], [4.055, 8.891, 1.305], [7.648, 9.286, 3.912], [3.679, 6.278, 8.063], [0.71, 8.607, 5.136], [0.413, 6.014, 9.462], [3.398, 3.15, 9.104], [2.557, 2.137, 0.939], [7.309, 1.339, 3.502], [6.091, 8.183, 5.875], [8.203, 6.498, 9.44], [3.573, 10.3, 5.499], [5.68, 3.264, 7.576], [3.862, 7.659, 4.496], [8.374, 2.403, 5.667], [10.39, 6.454, 6.684], [7.867, 2.085, 10.073], [9.621, 6.583, 4.202], [4.7, 3.78, 1.064], [6.856, 0.322, 5.954]], "Si": [[2.424, 8.941, 1.578], [0.329, 1.546, 7.823], [7.08, 1.729, 5.026], [9.963, 2.619, 5.376], [5.183, 3.965, 6.007], [5.565, 6.915, 4.851], [9.32, 1.554, 0.022], [6.423, 8.754, 3.008], [3.787, 9.401, 4.202], [1.157, 1.404, 0.637], [3.86, 2.675, 0.144], [9.781, 3.58, 2.345], [3.011, 0.042, 7.008], [4.232, 5.404, 1.231], [0.284, 5.338, 3.854], [9.684, 7.162, 9.509], [7.344, 9.231, 5.496], [10.083, 9.379, 1.068], [9.977, 7.492, 5.559], [2.796, 6.537, 3.569], [5.297, 8.118, 0.548], [9.054, 9.324, 7.683], [4.091, 2.737, 7.684]], "Ta": [[3.323, 7.864, 8.955], [1.223, 6.274, 0.849], [0.688, 10.012, 3.917]]}}, "structure_relaxed_by_dft": {"cubic_cell_side_angstrom": 10.444, "positions_angstrom": {"La": [[1.729, 5.048, 7.047], [6.287, 6.708, 8.139], [6.563, 2.375, 1.755], [7.982, 6.354, 1.714], [6.367, 0.608, 8.714]], "N": [[0.22, 2.938, 6.872], [2.807, 5.506, 0.338], [2.779, 8.894, 7.664], [3.565, 3.511, 6.33], [5.108, 8.585, 9.389], [8.801, 8.617, 6.147], [9.801, 7.783, 0.688], [2.575, 9.83, 3.177], [6.305, 7.055, 3.397], [1.909, 7.442, 2.391], [1.788, 5.671, 4.554], [10.152, 2.205, 1.449], [0.143, 5.15, 2.07], [10.126, 3.76, 4.071], [1.114, 10.204, 1.228], [5.655, 5.482, 5.828], [5.537, 6.394, 0.592], [0.328, 1.657, 9.559]], "O": [[4.129, 0.992, 7.729], [7.528, 9.208, 8.268], [8.964, 10.433, 0.315], [5.003, 1.499, 0.078], [1.637, 0.788, 7.256], [5.21, 9.683, 3.608], [9.674, 9.501, 2.712], [9.46, 0.479, 7.62], [10.049, 8.501, 8.572], [2.061, 8.187, 0.04], [8.208, 3.989, 2.027], [3.938, 5.637, 2.796], [0.226, 1.219, 4.607], [5.922, 2.781, 4.966], [6.619, 8.794, 1.408], [4.082, 8.762, 1.39], [7.62, 9.207, 3.928], [3.815, 6.282, 8.104], [0.679, 8.73, 4.979], [0.453, 6.136, 9.428], [3.41, 3.104, 9.094], [2.54, 2.131, 0.929], [7.333, 1.282, 3.438], [6.111, 8.106, 5.897], [8.228, 6.511, 9.417], [3.556, 10.259, 5.554], [5.696, 3.101, 7.555], [3.849, 7.624, 4.503], [8.429, 2.313, 5.609], [0.088, 6.588, 6.632], [7.831, 2.137, 10.084], [9.643, 6.62, 4.179], [4.639, 3.792, 1.042], [6.847, 0.283, 5.924]], "Si": [[2.442, 8.918, 1.612], [0.314, 1.536, 7.818], [7.121, 1.66, 4.97], [10.017, 2.609, 5.35], [5.209, 3.868, 6.004], [5.586, 6.83, 4.875], [9.285, 1.595, 0.022], [6.378, 8.698, 3.043], [3.769, 9.37, 4.247], [1.114, 1.435, 0.675], [3.858, 2.637, 0.139], [9.79, 3.621, 2.36], [2.977, 10.395, 7.064], [4.251, 5.44, 1.181], [0.305, 5.376, 3.834], [9.675, 7.228, 9.508], [7.339, 9.185, 5.507], [9.967, 9.401, 1.1], [10.036, 7.573, 5.499], [2.792, 6.543, 3.562], [5.327, 8.095, 0.566], [9.032, 9.351, 7.678], [4.071, 2.666, 7.664]], "Ta": [[3.329, 7.845, 9.012], [1.238, 6.321, 0.82], [0.703, 10.099, 3.704]]}}, "run_times": ["a learned potential's quench at 7 K/ps in LAMMPS, 4 melts to a run, 4 runs (399 to 404 atoms): 3,889 to 4,733 s each on 4 vCPUs (AMD EPYC).", "a learned potential's quench of 6 small cells in LAMMPS (83 atoms): 269 s on 4 vCPUs (AMD EPYC).", "r²SCAN relaxation, 6 runs (78 to 83 atoms): 41 to 240 s each on 16 vCPUs (Intel Xeon).", "r²SCAN single point, 6 runs (78 to 83 atoms): 10 to 16 s each on 16 vCPUs (Intel Xeon).", "HSE06 single point, 6 runs (78 to 83 atoms): 21 to 34 s each on 16 vCPUs (Intel Xeon)."]}